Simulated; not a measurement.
{"formula": "Ca2MgPoO6", "space_group": "P2_1/c", "property": "band gap", "method": {"name": "HSE06, without phonons or spin–orbit coupling, but for the values that name the coupling", "program": "dft", "known_error": "In our tests on 150 semiconductors to which it gave 1 to 4 eV, HSE06 missed the measured gap by 0.3 eV on average, and was up to about 1 eV too narrow in ionic ones."}, "notes": ["The change that spin–orbit coupling makes to the gap is from HSE06 made self-consistent with it.", "Coordinates of k are in the reciprocal axes of the conventional cell.", "The remaining notes are on the crystal's structure and ground state.", "Nearly all the compounds of Po from which the hull is built are copies of like elements' compounds, so a missing competing phase is likelier than usual."], "structure": {"cell": {"a": 5.521, "b": 5.699, "c": 9.601, "beta": 124.64}, "sites": [["Ca", "4e", 0.2322, 0.0551, 0.7477], ["Mg", "2a", 0, 0, 0], ["Po", "2d", 0.5, 0, 0.5], ["O", "4e", 0.1506, 0.1986, 0.4485], ["O", "4e", 0.2482, 0.7066, 0.4429], ["O", "4e", 0.3575, 0.0396, 0.2534]], "relaxed_in": "r²SCAN", "starting_structure": "a guess, made by putting other elements into another crystal's structure, with its cell estimated from like compounds, by learned potentials and a fit to DFT's volumes"}, "values": {"band_gap_eV": 3.29, "gap_type": "indirect", "valence_top_at": "zone-boundary point k = (0.5, 0, 0)", "conduction_bottom_at": "Γ", "least_direct_gap_eV": 3.47, "least_direct_gap_at": "Γ", "band_gap_with_spin_orbit_eV": 3.32, "least_direct_gap_with_spin_orbit_eV": 3.5}, "ground_state": {"method": "r²SCAN", "program": "dft", "energy_above_hull_meV_per_atom": 0, "band_gap_eV": 2.28, "band_gap_with_spin_orbit_eV": 2.32, "magnetic_order": "none"}, "run_times": {"this_property": ["HSE06 single point (20 atoms, 32 k-points): 32 s on 16 vCPUs (Intel Xeon).", "HSE06 single point with band energies (20 atoms, 18 k-points, bands at 1 k-point): 19 s on 16 vCPUs (Intel Xeon).", "HSE06+SOC single point with band energies (20 atoms, 18 k-points, bands at 1 k-point): 4.1 min on 32 vCPUs (Intel Xeon).", "Together these used 2.4 vCPU-hours."]}}